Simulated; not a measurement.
{"property": "cleavage with guests", "host": "Cu", "host_structure": "fcc", "plane": "(1 1 1)", "guest": "Ag on Cu sites", "coverage": "18.09 per nm², which is 1 in 1 of the plane's own cells", "series": ["The cleavage of fcc Cu on (1 1 1), with guests on Cu sites, 1 in 1 cell", "The cleavage of fcc Cu on (1 1 1), with Ag on Cu sites"], "definition": "The guests lie in an ordered sheet at the cut. The work of separation is the energy to part the crystal at a cut, per unit area, and so is the sum of the two new faces' energies. The rigid one moves the two sides apart with no atom relaxed, and the traction is its slope with the opening. The relaxed work's change for each guest is the guest's energy on the new face less that in the crystal, which is the segregation energy in Rice and Wang's theory of embrittlement. A negative one weakens the crystal. The number of guests is fixed, as in a fast fracture, and every cell is neutral. The relaxed work takes them from their lowest form in the crystal to their lowest on a face, and the rigid one parts the crystal as it has relaxed around them. The rigid values are those of one cut. The cut one layer further along, or one that leaves the guests on the other half, can be weaker. Other defects of the same atoms in the crystal, such as an interstitial guest beside a vacancy, weren't searched, and may be lower. The z axis is the plane's normal, so a slab's upper face is (1 1 1).", "method": "r²SCAN in VASP 6.6.1 (a patched build), on 7 sites that are 14.4 Å thick, in a cell of 2.53 × 2.53 Å at 60°, with about 12.5 Å of vacuum once they're apart. The learned potential PET-MAD ranked the plane's cuts, of which r²SCAN's lowest was taken, and searched the clean faces for a reconstruction in this cell. It then relaxed the guest from the faces' outermost Cu sites, and from each sort of Cu site in the crystal, in 22 relaxations. r²SCAN relaxed the lowest forms, and every value and structure here is DFT's. In the crystal the plane's lattice and the cell's lean were held, and its height relaxed on the coarser mesh, so the traction at no opening isn't quite zero. The guest was given no moment of its own in its relaxations. Proposed forms in which a layer peels off, or a whole dense plane of a clean face slides onto other sites, were left out, since in a metastable crystal they begin another phase. The slab's middle, with 1 of its atoms, was held as in the crystal. The rest was relaxed on 144 k-points, and the energy is on 432 k-points, with Methfessel–Paxton smearing of 0.3 eV and, where its faces differ, a dipole correction. A relaxation had that only if the slab has a gap and its two vacuum levels differ by over 1 eV. The closed cell has the same points in the plane, and its cut was opened by lengthening its third vector, with fewer points along that as it opens, which can move the curve's tail by up to 3% of the work. All values are from plane waves to 600 eV and the PAW datasets Cu_GW and Ag_sv_GW. Stresses were corrected for the basis's Pulay stress. The clean cells were run without spin. PBEsol, RPBE and r²SCAN+rVV10 repeated the key energies, and the traction at r²SCAN's peak, as single points on its structures, strained to their own lattices, but for r²SCAN+rVV10, which is on r²SCAN's. The other functionals had the starting moments of r²SCAN's magnetic states, and tried no others. Bader's charges are from critic2. Neighbours are listed out to 3.08 Å, or to 1.22 times the nearest one's distance if that is more, and gaps are those on the k-mesh. There is no spin–orbit coupling, zero-point motion or temperature.", "known_errors": "On the cases calculated so far, the main method missed its check against published measurements, most of them taken from abstracts or at second hand: against solutes' measured enthalpies of segregation to elements' surfaces, the sign was right in 63 of 69. The size was off by 85% (0.33 eV) at the median of 30, and typically 1.7 times the measured one, and the order was right in 87% of the pairs whose measurements differ by over 30%. In a few tests, a finer k-mesh, a thicker slab or single points in a second code, our DFT code, moved a guest's change in the relaxed work by about 0.01 eV, or under 1% of its cell's work. A harder search of 9 random cases moved none by over 0.01 eV. Those forms are included, but a face, or a guest on a site, may have a lower one too. The changes in the rigid work and the traction depend far more on the guest's form, and on how it lies to the cut: with N in AlN, two equally low forms give the first as 0.0 and −1.0 eV. ", "change_in_the_relaxed_work_eV_per_guest": {"r2SCAN": -0.36, "PBEsol": -0.34, "RPBE": -0.3, "r2SCAN+rVV10": -0.35}, "agreement_on_that_change": "The methods agree on the sign. They span 0.06 eV, or 18% of their mean size.", "change_in_the_relaxed_work_percent": {"r2SCAN": -32.8, "PBEsol": -29.9, "RPBE": -37.0, "r2SCAN+rVV10": -26.9}, "change_in_the_rigid_work_eV_per_guest": {"r2SCAN": -0.36, "PBEsol": -0.34, "RPBE": -0.3, "r2SCAN+rVV10": -0.35}, "change_in_the_peak_traction_percent": {"r2SCAN": -34.9, "PBEsol": -28.9, "RPBE": -35.1, "r2SCAN+rVV10": -31.4}, "agreement_on_the_traction's_change": "The methods agree on the sign. They span 6.2 percentage points, or 19% of their mean size.", "relaxed_work_of_separation_J_per_m2": {"with_guests": {"r2SCAN": 2.11, "PBEsol": 2.31, "RPBE": 1.402, "r2SCAN+rVV10": 2.72}, "clean": {"r2SCAN": 3.14, "PBEsol": 3.29, "RPBE": 2.23, "r2SCAN+rVV10": 3.73}}, "peak_traction_GPa": {"with_guests": {"r2SCAN": 14.4, "PBEsol": 16.8, "RPBE": 11.2, "r2SCAN+rVV10": 16.5}, "clean": {"r2SCAN": 22.2, "PBEsol": 23.7, "RPBE": 17.3, "r2SCAN+rVV10": 24.0}}, "cut": {"bonds_broken_in_the_cell": "3 Cu–Cu of 2.53 Å", "outermost_atoms": "1 Cu on both faces", "gap_between_its_atomic_planes_ang": 2.06}, "perfect_crystal_r2SCAN": {"space_group": "Fm-3m (225)", "conventional_cell_to_which_the_indices_refer": {"a_ang": 3.573}, "atoms": [{"element": "Cu", "neighbours_ang": "12 Cu at 2.527", "bader_charge_e": 0.0}]}, "guest_in_the_crystal_r2SCAN": {"distance_from_the_cut's_middle_ang": 1.19, "neighbours_ang": "6 Ag at 2.527, 6 Cu at 2.786", "bader_charge_e": -0.03, "expansion_along_the_normal_ang": 0.61, "starts_on_the_coarser_mesh": [{"start": "one of the search's", "ended": "as the one given"}], "structure": {"cell_ang": [[2.527, 0.0, 0.0], [1.263, 2.188, 0.0], [-1.263, 0.729, 15.049]], "atoms_ang": ["Cu 1.263 0.729 1.298", "Cu 2.527 1.459 3.356", "Cu 3.790 2.188 5.416", "Cu 5.053 2.918 7.483", "Cu 6.317 3.647 9.543", "Cu 7.580 4.376 11.601", "Ag 8.844 5.106 13.974"]}}, "guest_on_a_face_r2SCAN": {"face": "upper", "height_over_the_host's_outermost_atom_ang": 2.38, "neighbours_ang": "6 Ag at 2.527, 3 Cu at 2.792", "bader_charge_e": -0.03, "work_function_eV": {"upper_face": 4.72, "lower_face": 4.85}, "starts_on_the_coarser_mesh": [{"start": "one of the search's", "ended": "as the one given"}], "structure": {"cell_ang": [[2.527, 0.0, 0.0], [1.263, 2.188, 0.0], [0.0, 0.0, 24.9]], "atoms_ang": ["Cu 1.261 0.729 6.286", "Cu 2.524 1.458 8.329", "Cu 3.788 2.188 10.379", "Cu 5.051 2.917 12.439", "Cu 6.314 3.646 14.493", "Cu 7.578 4.376 16.542", "Ag 8.841 5.105 18.923"]}}, "clean_slab_r2SCAN": {"work_function_eV": 4.84, "largest_move_from_the_crystal's_sites_ang": 0.03}, "rigid_opening_with_guests_r2SCAN": {"columns": ["opening_ang", "energy_J_per_m2", "traction_GPa"], "rows": ["0 | 0.0 | 0.41", "0.25 | 0.188 | 12.3", "0.45 | 0.463 | 14.4", "0.49 | 0.521 | 14.4", "0.65 | 0.75 | 13.9", "0.9 | 1.075 | 11.7", "1.4 | 1.552 | 7.3", "2.2 | 1.934 | 2.59", "apart | 2.115 | –"]}, "rigid_opening_clean_r2SCAN": {"columns": ["opening_ang", "energy_J_per_m2", "traction_GPa"], "rows": ["0 | 0.0 | -0.08", "0.25 | 0.274 | 18.6", "0.45 | 0.696 | 22.2", "0.65 | 1.135 | 21.2", "0.9 | 1.623 | 17.7", "1.4 | 2.32 | 10.6", "2.2 | 2.868 | 4.16", "apart | 3.149 | –"]}, "run_times": ["r²SCAN relaxation of the crystal, in VASP (1 atoms): 227 s on 16 vCPUs (AMD EPYC).", "a search of cuts and their faces on the learned potential PET-MAD (7 atoms): 66 s on 16 vCPUs (Intel Xeon).", "r²SCAN relaxation of a slab, in VASP, 3 runs (7 atoms): 52 to 117 s each on 16 vCPUs (AMD EPYC).", "r²SCAN relaxation of a slab, from a shake, in VASP, 2 runs (7 atoms): 236 to 262 s each on 16 vCPUs (AMD EPYC).", "a search of faces in a wider cell on the learned potential PET-MAD (7 atoms): 79 s on 16 vCPUs (AMD EPYC).", "a search of a guest's sites on the learned potential PET-MAD (7 atoms): 55 s on 16 vCPUs (AMD EPYC).", "r²SCAN single point of the closed cell, in VASP, 3 runs (7 atoms): 65 to 168 s each on 16 vCPUs (AMD EPYC, Intel Xeon).", "r²SCAN single point of a slab, in VASP, 4 runs (7 atoms): 76 to 216 s each on 16 vCPUs (AMD EPYC).", "r²SCAN single point of a partly opened cut, in VASP, 13 runs (7 atoms): 63 to 190 s each on 16 vCPUs (AMD EPYC, Intel Xeon).", "PBEsol relaxation of the crystal, in VASP (1 atoms): 38 s on 16 vCPUs (AMD EPYC).", "PBEsol single point of the closed cell, in VASP, 2 runs (7 atoms): 56 to 115 s each on 16 vCPUs (AMD EPYC, Intel Xeon).", "PBEsol single point of a slab, in VASP, 4 runs (7 atoms): 40 to 78 s each on 16 vCPUs (AMD EPYC, Intel Xeon).", "PBEsol single point of a partly opened cut, in VASP, 2 runs (7 atoms): 58 to 73 s each on 16 vCPUs (AMD EPYC).", "RPBE relaxation of the crystal, in VASP (1 atoms): 43 s on 16 vCPUs (AMD EPYC).", "RPBE single point of the closed cell, in VASP, 2 runs (7 atoms): 90 to 129 s each on 16 vCPUs (AMD EPYC).", "RPBE single point of a slab, in VASP, 4 runs (7 atoms): 52 to 84 s each on 16 vCPUs (AMD EPYC).", "RPBE single point of a partly opened cut, in VASP, 2 runs (7 atoms): 46 to 80 s each on 16 vCPUs (AMD EPYC, Intel Xeon).", "r²SCAN+rVV10 single point of the closed cell, in VASP, 2 runs (7 atoms): 186 to 327 s each on 16 vCPUs (AMD EPYC).", "r²SCAN+rVV10 single point of a slab, in VASP, 4 runs (7 atoms): 123 to 212 s each on 16 vCPUs (AMD EPYC).", "r²SCAN+rVV10 single point of a partly opened cut, in VASP, 2 runs (7 atoms): 99 to 176 s each on 16 vCPUs (AMD EPYC).", "r²SCAN relaxation of the crystal with its guest, in VASP (7 atoms): 195 s on 16 vCPUs (Intel Xeon)."]}